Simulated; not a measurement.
{"title": "Diffusion of Cl through V₂AlC, as an interstitial", "series": ["Cl in conducting carbides, between the sites", "Light impurities in V₂AlC, between the sites"], "method": "Plane-wave PAW DFT in VASP 6.6.1, in a neutral periodic cell of the ideal crystal, of fixed size, with no spin–orbit coupling. The supercells have no spin, though PBEsol tested the guest's main structures for a moment. The learned potentials PET-OMat-S 1.0 and PET-MAD-S 1.6 proposed structures and shaped the optimiser's steps, and give none of the values. r²SCAN relaxed them with quicker settings: a coarse 2×2×2 k-mesh, a smearing of 0.2 eV, a cutoff of 400 eV, and softer PAW datasets, some with fewer semicore shells. Those also gave the guest's force constants, by central differences with the host held still. Its final energies are single points at 500 eV, with the recommended or harder datasets, on a 5×5×5 mesh in the coarse mesh's density (Harris's energy), extrapolated from a smearing of 0.1 eV to none. For those each structure was given any symmetry that it had within 0.1 Å, and stretched to those datasets' lattice, which was relaxed at 800 eV. r²SCAN+rVV10, PBEsol and RPBE gave single points at those structures on the coarse mesh, stretched to each one's own lattice (for r²SCAN+rVV10 only to first order, by the pressure), and take r²SCAN's correction for the mesh and its force constants. Each relaxed its own gases and elements.", "search": "Between them the potentials found 27 forms and tried 92 paths. r²SCAN's runs on those that could matter numbered 28 for single points, 1 for relaxations and 2 for searches for saddles. Each new saddle that converged was followed down to its ends. Twenty random cases were searched again, harder and from another seed but with the same potentials. They gave no path that was over 0.02 eV (1%) lower. The guest may push out a host atom that stays near, but the crystal has no other defect. In a real film, grain boundaries are often much faster than the lattice.", "definitions": "A migration barrier is the highest saddle of the lowest path found on which the guest can travel without end in those directions, over its lowest form. Directions are on the conventional cell's three axes. The diffusivity is a lone interstitial's, from harmonic transition-state theory for each hop found, summed over the crystal's network of them. It counts only the guest's own vibrations, and leaves out the host's, tunnelling, recrossing, expansion, melting and changes of phase. The theory fails where a barrier is under a few kT, and an error of 0.1 eV is 0.75 decades at 400 °C. The activation energy and D₀ are those of the tangent to ln D against 1/kT. The permeability is the interstitials' steady flux times a film's thickness, with 1 bar of each named gas on one side and no guest on the other. It assumes a dilute solution, surfaces in equilibrium with the gases, and that no compound of the guest forms, so under a reactive gas it's only a coefficient, to be scaled down to the guest's real activity. A relaxation volume is the defect's swelling of the crystal at a fixed shape: the rise in the cell's pressure times its volume, over the bulk modulus for an even scaling of the perfect crystal. A free crystal's can differ much where the crystal is anisotropic or its atoms shift under pressure, and a small one even in sign. The strain energy is roughly what the even swelling would release, and hasn't been taken off.", "known_errors": "We found no sound measurement for this sort of guest and host, so these values are unchecked. In tests, a still finer mesh moved barriers by up to 0.04 eV (3%) in eight cases, harder datasets at 600 eV by up to 0.01 eV (1%) in six, and a self-consistent density by as much in five. The fine mesh's own correction can be 0.2 eV (about 10%), so the path that the coarse one chose may not be quite the lowest. The cell's size wasn't tested. Relaxation volumes come from the coarse mesh, and were up to 12% off for five interstitials, and probably about 20% for copper's vacancy, though one doubtful test gave 50%. A hop that seemed to lie well under the highest had only one single point, which can miss its top.", "host": {"name": "V₂AlC", "structure": "layered MAX phase", "space_group": "P6_3/mmc (194)", "r²SCAN lattice constants, Å": [2.886, 2.886, 13.117], "r²SCAN bulk modulus, under a uniform stretch with no relaxation, GPa": 218, "supercell": "128 sites, about 12 Å or more from their images", "formation energy, eV per atom": {"r²SCAN": -0.61, "r²SCAN+rVV10": -0.61, "PBEsol": -0.58, "RPBE": -0.55}, "r²SCAN mean Bader charges, e": {"V": 1.0, "Al": -0.28, "C": -1.73}}, "traps": "In r²SCAN, the Al vacancy binds this guest by 3.75 eV. In r²SCAN, the C vacancy binds this guest by 2.11 eV. In r²SCAN, the V vacancy binds this guest by 3.54 eV. That vacancy isn't a plain one: with the guest a host atom takes another element's site. With vacancies in equilibrium, r²SCAN has at most about 10^-6 of the guests as interstitials at 400 °C. So a measured diffusivity would be that much lower, unless the guest moves faster with vacancies, which wasn't calculated. Such traps lower the effective diffusivity, but not the steady permeation by interstitials.", "values": {"migration barrier within the (0 0 1) plane, eV": {"static": {"r²SCAN": 1.89, "r²SCAN+rVV10": 1.89, "PBEsol": 1.64, "RPBE": 1.68}, "with zero-point energies": {"r²SCAN": 1.87, "r²SCAN+rVV10": 1.87, "PBEsol": 1.62, "RPBE": 1.67}}, "migration barrier in all three dimensions, eV": {"static": {"r²SCAN": 4.77, "r²SCAN+rVV10": 4.81, "PBEsol": 4.6, "RPBE": 4.52}, "with zero-point energies": {"r²SCAN": 4.77, "r²SCAN+rVV10": 4.81, "PBEsol": 4.6, "RPBE": 4.52}}, "agreement": "r²SCAN, r²SCAN+rVV10, PBEsol and RPBE put the lowest static barrier from 1.64 to 1.89 eV, a spread of 13% of r²SCAN's value.", "diffusivity in the fastest direction": {"direction, in r²SCAN at 400 °C": "within the (0 0 1) plane", "log₁₀ D, with D in m²/s": {"100 °C": {"r²SCAN": -31.6, "r²SCAN+rVV10": -31.7, "PBEsol": -28.2, "RPBE": -28.9}, "400 °C": {"r²SCAN": -20.3, "r²SCAN+rVV10": -20.3, "PBEsol": -18.4, "RPBE": -18.7}, "800 °C": {"r²SCAN": -15.0, "r²SCAN+rVV10": -15.0, "PBEsol": -13.8, "RPBE": -14.0}}, "activation energy at 400 °C, eV": {"r²SCAN": 1.89, "r²SCAN+rVV10": 1.89, "PBEsol": 1.64, "RPBE": 1.68}, "log₁₀ D₀ at 400 °C, with D₀ in m²/s": {"r²SCAN": -6.1, "r²SCAN+rVV10": -6.1, "PBEsol": -6.1, "RPBE": -6.1}}, "diffusivity in the slowest direction": {"direction, in r²SCAN at 400 °C": "along [0 0 1]", "log₁₀ D, with D in m²/s": {"100 °C": {"r²SCAN": -69.9, "r²SCAN+rVV10": -70.5, "PBEsol": -67.6, "RPBE": -66.5}, "400 °C": {"r²SCAN": -41.1, "r²SCAN+rVV10": -41.5, "PBEsol": -39.9, "RPBE": -39.3}, "800 °C": {"r²SCAN": -27.8, "r²SCAN+rVV10": -28.1, "PBEsol": -27.1, "RPBE": -26.7}}, "activation energy at 400 °C, eV": {"r²SCAN": 4.77, "r²SCAN+rVV10": 4.81, "PBEsol": 4.6, "RPBE": 4.52}, "log₁₀ D₀ at 400 °C, with D₀ in m²/s": {"r²SCAN": -5.4, "r²SCAN+rVV10": -5.4, "PBEsol": -5.4, "RPBE": -5.4}}, "log₁₀ of the permeability in the fastest direction, in atoms m⁻¹ s⁻¹": {"under Cl₂": {"100 °C": {"r²SCAN": -52.3, "r²SCAN+rVV10": -50.3, "PBEsol": -45.5, "RPBE": -52.2}, "400 °C": {"r²SCAN": -21.3, "r²SCAN+rVV10": -20.2, "PBEsol": -17.5, "RPBE": -21.3}, "800 °C": {"r²SCAN": -6.8, "r²SCAN+rVV10": -6.1, "PBEsol": -4.5, "RPBE": -6.8}}, "under HCl and H₂": {"100 °C": {"r²SCAN": -65.6, "r²SCAN+rVV10": -63.5, "PBEsol": -58.3, "RPBE": -64.7}, "400 °C": {"r²SCAN": -28.9, "r²SCAN+rVV10": -27.7, "PBEsol": -24.8, "RPBE": -28.3}, "800 °C": {"r²SCAN": -11.7, "r²SCAN+rVV10": -11.0, "PBEsol": -9.2, "RPBE": -11.4}}}}, "the lowest form, in r²SCAN": {"form": "The guest lies 1.67 Å from the nearest site, which is one of Al.", "guest's nearest atoms' distances, Å": {"Al": [2.22, 2.22, 2.22], "V": [2.24, 2.24]}, "guest's Bader charge, e": -1.37, "guest's Bader volume, Å³": 17.6, "quanta of the guest's vibrations, meV": [37, 37, 50], "relaxation volume, Å³": 15.6, "strain energy of the fixed cell, eV": 0.11, "atoms around the guest (x y z from it, Å)": "Al 1.93 -1.11 0.00; Al -1.93 -1.11 0.00; Al 0.00 2.22 0.00; V 0.00 0.00 -2.24; V 0.00 0.00 2.24; Al 2.89 1.67 0.00; Al -2.89 1.67 0.00; Al 0.00 -3.33 0.00"}, "the highest saddle for travel within the (0 0 1) plane, in r²SCAN": {"on a hop in which": "the guest moves 1.81 Å", "form": "The guest lies 1.73 Å from the nearest site, which is one of Al.", "guest's nearest atoms' distances, Å": {"V": [2.16, 2.29, 2.29], "Al": [2.22, 2.22, 2.4], "C": [2.66]}, "guest's Bader charge, e": -1.46, "guest's Bader volume, Å³": 16.7, "quanta of the guest's vibrations across the path, meV": [41, 46], "relaxation volume, Å³": 16.8, "strain energy of the fixed cell, eV": 0.13, "atoms around the guest (x y z from it, Å)": "V 1.30 -0.75 1.55; Al -0.53 -1.96 -0.89; Al 1.43 1.44 -0.89; V -1.66 -0.72 1.41; V -0.21 1.80 1.41; Al -1.94 1.12 -0.87; C -0.22 0.13 2.64; Al 2.69 -1.55 -0.75; V 1.22 -0.70 -2.92; V -1.72 -0.70 -2.94; V -0.25 1.84 -2.94"}, "the highest saddle for travel in all three dimensions, in r²SCAN": {"on a hop in which": "an atom of C moves 2.01 Å", "form": "The guest is on a site of C, 0.07 Å from its centre. Site with no atom of its own within 0.7 Å: C (2.8 Å from the guest). An atom of C (2.9 Å from the guest) lies off the sites, or shares one. An atom of C (3.5 Å from the guest) lies off the sites, or shares one.", "guest's nearest atoms' distances, Å": {"V": [2.16, 2.19, 2.19, 2.2, 2.2, 2.21]}, "guest's Bader charge, e": -1.12, "guest's Bader volume, Å³": 14.0, "quanta of the guest's vibrations, meV": [46, 49, 53], "relaxation volume, Å³": 19.0, "strain energy of the fixed cell, eV": 0.16, "atoms around the guest (x y z from it, Å)": "V 0.14 1.75 1.26; V 1.63 0.85 -1.18; V -1.53 -0.98 1.21; V -1.68 0.57 -1.30; V 1.59 -0.95 1.20; V 0.05 -1.86 -1.19; C 1.53 2.49 0.00; C -2.92 -0.09 0.07; C -1.26 2.36 -1.21; C 2.95 -0.05 0.02; C -1.42 -2.59 0.01; C 1.49 -2.56 0.01"}, "path": {"about": "These hops can be repeated without end, with any steps between forms that differ by under 0.35 Å, which are taken to have no barrier and aren't listed. Energies here are r²SCAN's with the quicker settings, which can be 0.1 eV or more off, over form A, which is the lowest. A form with no energy wasn't fully relaxed in DFT, and its shape may be a learned potential's.", "forms": {"A": {"energy, eV": 0.0, "form": "The guest lies 1.67 Å from the nearest site, which is one of Al.", "guest's nearest atoms' distances, Å": {"Al": [2.22, 2.22, 2.22], "V": [2.24, 2.24]}}, "B": {"energy, eV": null, "form": "The guest lies 1.81 Å from the nearest site, which is one of Al.", "guest's nearest atoms' distances, Å": {"V": [2.25, 2.26, 2.26], "Al": [2.26, 2.26, 2.27], "C": [2.68]}}}, "hops": [{"from": "A", "to": "B", "in which": "the guest moves 1.81 Å", "top, eV": 1.9}, {"from": "B", "to": "A", "in which": "the guest moves 1.81 Å", "top, eV": 1.9}]}, "notes_on_the_results": {"doubts": ["At a limiting saddle it's mostly the host's atoms that move, so its prefactor assumes a quantum of 20 meV for them."]}, "run_times": ["a perfect crystal, relaxed in r²SCAN in VASP, 5 runs (1 to 8 atoms): 50 to 618 s each on 32 vCPUs (AMD EPYC, Intel Xeon).", "a perfect crystal, relaxed in PBEsol in VASP, 4 runs (1 to 8 atoms): 27 to 374 s each on 32 vCPUs (AMD EPYC).", "a perfect crystal, relaxed in RPBE in VASP, 4 runs (1 to 8 atoms): 27 to 439 s each on 32 vCPUs (AMD EPYC, Intel Xeon).", "a perfect crystal, relaxed in r²SCAN+rVV10 in VASP, 4 runs (1 to 8 atoms): 52 to 919 s each on 32 vCPUs (AMD EPYC).", "a reference gas, relaxed in r²SCAN in VASP, with its vibrations, 3 runs (2 atoms): 197 to 272 s each on 16 vCPUs (AMD EPYC).", "a reference gas, relaxed in PBEsol in VASP, with its vibrations, 3 runs (2 atoms): 118 to 195 s each on 16 vCPUs (AMD EPYC).", "a reference gas, relaxed in RPBE in VASP, with its vibrations, 3 runs (2 atoms): 90 to 118 s each on 16 vCPUs (AMD EPYC).", "a reference gas, relaxed in r²SCAN+rVV10 in VASP, with its vibrations, 3 runs (2 atoms): 550 to 918 s each on 16 vCPUs (AMD EPYC).", "single points in r²SCAN and r²SCAN+rVV10 in VASP, with Bader charges by critic2, and r²SCAN's levels on the fine mesh, 4 runs (128 to 129 atoms): 2,729 to 7,680 s each on 32 vCPUs (AMD EPYC, Intel Xeon).", "a PBEsol single point in VASP, on the coarse mesh, 4 runs (128 to 129 atoms): 853 to 1,299 s each on 16 vCPUs (AMD EPYC, Intel Xeon).", "a RPBE single point in VASP, on the coarse mesh, 4 runs (128 to 129 atoms): 1,216 to 1,825 s each on 16 vCPUs (AMD EPYC, Intel Xeon).", "a search for forms and paths with the learned potential PET-OMat-S 1.0, which only proposes structures (129 atoms): 1,039 s on 8 vCPUs (AMD EPYC).", "a search for forms and paths with the learned potential PET-MAD-S 1.6, which only proposes structures (129 atoms): 1,249 s on 8 vCPUs (AMD EPYC).", "the choice of the next runs, with any further paths from the learned potential PET-OMat-S 1.0, 4 runs: 2 to 4 s each on 4 vCPUs (AMD EPYC, Intel Xeon).", "a r²SCAN single point in VASP, to screen a proposed structure, 28 runs (129 atoms): 815 to 3,157 s each on 16 vCPUs (AMD EPYC, Intel Xeon).", "a r²SCAN relaxation in VASP, with the guest's force constants (129 atoms): 3,932 s on 32 vCPUs (AMD EPYC).", "a r²SCAN search for a saddle in VASP, with the guest's force constants and a descent to its ends, 2 runs (129 atoms): 7,695 to 8,191 s each on 32 vCPUs (Intel Xeon).", "PBEsol single points in VASP, with and without spin, 2 runs (129 atoms): 2,304 to 2,393 s each on 16 vCPUs (AMD EPYC)."]}